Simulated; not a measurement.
{"property": "ideal shear strength", "host": "AlAs", "host_structure": "zinc-blende", "load": "shear on (1 1 1) along [1 1 -2]", "hydrostatic_pressure_GPa": 8, "series": ["The ideal strength of zinc-blende AlAs in shear on (1 1 1) along [1 1 -2], by pressure"], "definition": "The crystal's (1 1 1) planes, whose normal is z, are sheared evenly towards [1 1 -2], which is x, with its atoms and the other five stresses relaxed. The pressure, which is negative in tension, is applied first and kept. Strains are from that state, and stresses are beyond it. The ideal strength is the first peak of the true stress against the engineering strain, along a path that keeps the cell's periodicity and the symmetry that the load leaves. It is an upper bound for a crystal with no defects, and real ones usually fail far below it.", "method": "r²SCAN, PBEsol and RPBE each relaxed the crystal and followed its own path, in VASP 6.6.1 (a patched build), in a cell of 2 atoms with 5,832 k-points and Gaussian smearing of 0.1 eV. All values are from plane waves to 600 eV and the PAW datasets Al and As_d. Stresses were corrected for the basis's Pulay stress. An optimiser of ours relaxed whatever the load's symmetry leaves free, until what was left should change the stress by about 1% or 0.02 GPa, though a point, even the peak, can be some 6% high where the crystal is about to give way. The highest point was then nudged, within that symmetry, and relaxed again more tightly. A fall of under 2% or 0.03 GPa isn't counted as a peak. The peak is the highest calculated point, so its strain can be off by half a step, and its stress can be about 2% low. HSE06 is a single point at r²SCAN's peak, on 125 k-points. Its stress is the slope of its energy along that path, with r²SCAN's change to the finer mesh added, so it only estimates its own peak. The runs had no spin, and at the highest stress a start from parallel moments found no lower state. r²SCAN's path was tested near its highest stress, and further back if it was unstable there. The test took the phonons by finite displacements (Phonopy), at the 16 wavevectors of a supercell of 32 atoms with 64 k-points, and long waves in every direction from the elastic constants under that stress. It misses instabilities at other wavevectors, and any that has healed by that strain. Wavevectors are in the conventional cell's reciprocal vectors. Gaps are those on the k-mesh. There is no spin–orbit coupling, zero-point motion or temperature.", "known_errors": "Values of this sort haven't been checked against measurements. In a sample of cases, a finer k-mesh with less smearing moved most peaks by under 1%, but several metals' by up to 7%. Where a curve pauses, the mesh can also decide whether that pause counts as the first peak, and so change the value severalfold. Single points in a second code, our DFT code, on the same structures gave most peak stresses within 2%, and all over 1 GPa within 6%. Where PBEsol's peak was estimated in the same way as HSE06's, as a test, it missed that functional's own by 1% at the median, but by over 10% in a few cases.", "peak_stress_GPa": {"r2SCAN": 4.94, "PBEsol": 3.29, "RPBE": 4.04, "HSE06": 4.71}, "agreement": "The methods span 1.65 GPa, or 39% of their mean size.", "strain_at_the_peak_percent": {"r2SCAN": 31.5, "PBEsol": 24.5, "RPBE": 28.0}, "how_the_path_ends": {"r2SCAN, PBEsol and RPBE": "The stress passes through a smooth peak."}, "earlier_instability": "In r²SCAN no tested phonon or long wave is clearly unstable at a strain of 28.0%, where the stress is 98% of its highest.", "unstrained_crystal": {"space_group": "F-43m (216)", "conventional_cell_to_which_the_indices_refer": {"r2SCAN": {"a_ang": 5.512}, "PBEsol": {"a_ang": 5.505}, "RPBE": {"a_ang": 5.577}}, "structure_r2SCAN": {"cell_ang": [[-1.125, 1.949, 3.182], [-1.125, -1.949, 3.182], [2.25, 0.0, 3.182]], "atoms_ang": ["Al 0.000 0.000 0.000", "As 0.000 0.000 2.387"]}}, "path_r2SCAN": {"columns": ["strain_percent", "stress_GPa", "enthalpy_meV_per_atom", "volume_change_percent", "strain_along_z_percent", "the_Al–As_bond_that_stretches_most_ang", "gap_eV"], "rows": ["0.0 | 0.0 | 0.0 | 0.0 | 0.0 | 2.387 | 1.66", "1.4 | 0.47 | 0.4 | 0.0 | 0.0 | 2.388 | 1.57", "3.5 | 1.14 | 2.7 | -0.1 | 0.0 | 2.391 | 1.44", "7.0 | 2.09 | 10.2 | -0.2 | 0.0 | 2.395 | 1.22", "10.5 | 2.87 | 21.8 | -0.4 | 0.0 | 2.399 | 1.0", "14.0 | 3.49 | 36.8 | -0.7 | -0.1 | 2.402 | 0.79", "17.5 | 3.96 | 54.4 | -1.1 | -0.3 | 2.406 | 0.58", "21.0 | 4.33 | 74.2 | -1.6 | -0.5 | 2.41 | 0.36", "24.5 | 4.62 | 95.7 | -2.2 | -0.8 | 2.415 | 0.13", "28.0 | 4.86 | 118.4 | -2.9 | -1.2 | 2.42 | 0.0", "31.5 | 4.94 | 141.7 | -3.8 | -1.5 | 2.425 | 0.0", "35.0 | 4.94 | 165.2 | -4.7 | -1.9 | 2.43 | 0.0", "38.5 | 4.85 | 188.3 | -5.8 | -2.4 | 2.436 | 0.0", "42.0 | 4.6 | 210.2 | -6.9 | -2.9 | 2.442 | 0.0"]}, "tests_of_stability_r2SCAN": {"columns": ["strain_percent", "lowest_phonon", "stiffness_of_the_softest_long_wave_GPa"], "rows": ["28.0 | 2.07 THz at q = (0, 0.5, -0.5) | 5.8"]}, "path_PBEsol_strain_percent_and_stress_GPa": "0.0 0.0; 1.4 0.42; 3.5 0.96; 7.0 1.73; 10.5 2.34; 14.0 2.78; 17.5 3.08; 21.0 3.26; 24.5 3.29; 28.0 3.16", "path_RPBE_strain_percent_and_stress_GPa": "0.0 0.0; 1.4 0.44; 3.5 1.02; 7.0 1.88; 10.5 2.58; 14.0 3.12; 17.5 3.52; 21.0 3.82; 24.5 4.0; 28.0 4.04; 31.5 3.95", "at_the_highest_stress_r2SCAN": {"space_group": "Cm (8)", "stresses_xx_yy_zz_yz_xz_xy_GPa_tension_positive": [0.01, 0.0, 0.0, 0.0, 4.94, 0.0], "bonds_in_the_cell_with_their_lengths_unstrained_and_here_ang": ["2 Al–As: 2.39 to 2.42", "2 Al–As: 2.39 to 2.38"], "structure": {"cell_ang": [[-0.043, 2.049, 3.134], [-0.043, -2.049, 3.134], [3.094, 0.0, 3.134]], "atoms_ang": ["Al -0.036 0.000 0.035", "As 0.788 0.000 2.315"]}}, "gaps_there_on_HSE06's_mesh_eV": {"HSE06": 0.0, "r2SCAN": 0.0}, "run_times": ["r²SCAN relaxation of the crystal, in VASP, 2 runs (2 atoms): 149 to 198 s each on 16 vCPUs (AMD EPYC).", "r²SCAN relaxations along the path, in VASP, 4 runs (2 atoms): 1,065 to 1,474 s each on 16 vCPUs (AMD EPYC, Intel Xeon).", "r²SCAN single point at the peak, and a trial of moments, in VASP (2 atoms): 652 s on 16 vCPUs (AMD EPYC).", "HSE06 single point at the peak, in VASP (2 atoms): 197 s on 32 vCPUs (AMD EPYC).", "r²SCAN single point at the peak, in VASP (2 atoms): 21 s on 16 vCPUs (AMD EPYC).", "r²SCAN phonons and stiffness of the unstrained crystal, in VASP (32 atoms): 2,181 s on 32 vCPUs (AMD EPYC).", "r²SCAN phonons and stiffness of the strained crystal, in VASP (32 atoms): 6,170 s on 32 vCPUs (AMD EPYC).", "PBEsol relaxation of the crystal, in VASP (2 atoms): 32 s on 16 vCPUs (AMD EPYC).", "PBEsol relaxations along the path, in VASP (2 atoms): 1,302 s on 16 vCPUs (Intel Xeon).", "RPBE relaxation of the crystal, in VASP (2 atoms): 34 s on 16 vCPUs (AMD EPYC).", "RPBE relaxations along the path, in VASP (2 atoms): 891 s on 16 vCPUs (AMD EPYC)."]}